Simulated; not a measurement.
{"formula": "Fr4RbP4", "space_group": "Cm", "property": "band gap", "method": {"name": "HSE06, without phonons or spin–orbit coupling", "program": "dft", "known_error": "We have no test on such magnets, and in our tests on 44 magnetic insulators of 3d metals HSE06 missed the measured gap by 0.7 eV on average."}, "notes": ["Whether the gap is direct is judged in the zone of the magnetic cell, which is twice as large as the crystal's primitive cell and folds its bands.", "HSE06 with spin–orbit coupling isn't set up here for magnets.", "Spin–orbit coupling, which is left out, may change this gap.", "The remaining notes are on the crystal's structure and ground state.", "Nearly all the compounds of Fr from which the hull is built are copies of like elements' compounds, so a missing competing phase is likelier than usual.", "r²SCAN+rVV10 can choose the wrong magnetic order, or give one to a crystal that really has none."], "structure": {"cell": {"a": 12.26, "b": 5.627, "c": 10.693, "beta": 116.76}, "sites": [["Fr", "2a", 0, 0, 0], ["Fr", "2a", 0.1057, 0, 0.408], ["Fr", "2a", 0.2449, 0, 0.8373], ["Fr", "2a", 0.4848, 0, 0.6632], ["Rb", "2a", 0.3562, 0, 0.2554], ["P", "2a", 0.658, 0, 0.2262], ["P", "2a", 0.7174, 0, 0.0614], ["P", "2a", 0.7738, 0, 0.6133], ["P", "2a", 0.8192, 0, 0.4377]], "relaxed_in": "r²SCAN+rVV10", "starting_structure": "a guess, made by putting other elements into another crystal's structure, with its cell estimated from like compounds, by learned potentials and a fit to DFT's volumes"}, "values": {"band_gap_eV": 0.49, "gap_type": "indirect", "least_direct_gap_eV": 0.84, "band_gap_with_spin_orbit_eV": null, "sizes_of_the_largest_moments_within_atomic_spheres_μB": {"P": 0.11}}, "ground_state": {"method": "r²SCAN+rVV10", "program": "dft", "energy_above_hull_meV_per_atom": 7, "band_gap_eV": 0.14, "band_gap_with_spin_orbit_eV": 0.14, "magnetic_order": "antiferromagnetic"}, "run_times": {"this_property": ["HSE06 single point with band energies, 2 runs (18 atoms, 8 k-points, spin-polarised): 86 s (bands at 4 k-points) and 1.8 min (bands at 7 k-points) on 32 vCPUs (Intel Xeon)."]}}